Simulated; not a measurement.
{"property": "local vibrational modes of a defect", "host": "3C-SiC", "formula": "SiC", "defect": "B on a site of C paired with B on a site of Si", "symbol": "B_C–B_Si", "charge": "0", "space_group_of_the_host": "F-43m", "series": ["Local modes of B on a site of C paired with another defect, in 3C-SiC", "Local modes of B_C–B_Si in 3C-SiC, by charge", "Local modes of B_C–B_Si(0) across hosts"], "method": "Every value is calculated by DFT, and not measured, in the plane-wave PAW program VASP 6.6.1, and is in the meta-GGA r²SCAN unless it's under another method's name. The cell has 90 sites, on the lattice of r²SCAN in our DFT code, with one mean-value k-point, a cutoff of 500 eV and the PAW files B_GW, C_GW_new and Si. Each run began with a rough one in PBEsol. The form and spin that it starts from were the lowest at this charge in HSE06, in a search of many sites, shapes and spins in our DFT code, on an earlier build, in which this charge is stable for some Fermi levels. That leaves out states whose carrier spreads into the host's bands. Such a search misses a lower form in about 4% of cases. r²SCAN relaxed that start, and moved each light atom (B#2 and B#1) by ±0.02 Å along three axes. The other force constants began as the perfect supercell's in r²SCAN, with guessed springs for new bonds. Those that a local mode needs were then calculated, by further moves along it, until at least 95% of it lay along calculated moves. That analysis is by our own code. To compare methods, the screened hybrid HSE06 and the GGAs PBEsol and RPBE were each set to relax the defect in that cell, and to move it there along the highest of those modes, up to three (only the highest of a degenerate set), allowing for a small change in their shape. All keep that one lattice. Each method's own would change its values. There is no dispersion term, spin–orbit coupling, temperature or zero-point expansion of the lattice.", "lab_check": "For modes of heavier atoms, r²SCAN passed a check against 45 measured lines in semiconductors, with none in an oxide. It found no mode for one. Its harmonic values of the rest were 2.0% off on average and 9% at worst, and its changes between defects in one host were 8% off, with the right sign in 269 of the 270 that were over 3%. HSE06 was about 2% off, and PBEsol and RPBE 3 to 4% too low. Over both H and heavier atoms, 45 isotope shifts were 4.6% off. Most of the measured lines were read in abstracts, reviews and tables, and no mode in a gap of the host's bands was among them.", "known_error": "In 95 defects in oxides, nitrides and other crystals with wide gaps, a cell of about twice this size changed local modes by 0.5% on average and 2.6% at most, but for one that relaxed otherwise. A 2×2×2 k-mesh changed those of about 120 defects by 0.2% on average and 3% at most. Harder PAW files at 950 eV changed 115 defects' modes by 0.5% on average and 7% at most. Moving every atom changed three defects' by at most 0.2%. A mode near a band's edge can count as local in one cell and not in another, and one can be missed if it's weakly localised, above all in a gap, or if it lies mostly on a displaced neighbour. Under 1,000 cm⁻¹ HSE06's values, which come from its forces, are now and then rough. ", "definitions": "A local mode here lies outside the perfect crystal's phonon bands (over 1% above their top, or in a gap and 2.5% clear of them), and has at least 30% of its kinetic energy on the light atoms and their neighbours. The defect's other atoms may have modes of their own, which are given apart, and only where they were calculated and lie over 2% above the bands. The point group is that of the atoms within about 3 Å of the defect, to 0.05 Å. Modes that it makes degenerate are given as one, at their mean, since the cell's shape and its k-points can split them, and can lower the point group too. Wavenumbers are harmonic unless they're called anharmonic, and are for each element's commonest isotope. Whether a mode shows in infrared absorption or Raman scattering isn't calculated. A light atom's force constants and own wavenumbers are with every other atom held, along its three principal axes, and aren't lines of a spectrum. Its quartiles are those of the wavenumbers among which its kinetic energy along that axis is shared once all atoms move. Inside the host's bands these are rough, since they rest mostly on the perfect crystal's force constants, and are no sharp lines. A small v is a vacancy.", "structure_in_r²SCAN": {"shape": "One B lies on a 4-fold site of C, with 3 Si at 1.92 Å. One B lies 0.43 Å from a 4-fold site of Si, with 3 C at 1.64 Å. Those two atoms are 2.51 Å apart.", "point_group": "C3v", "atoms_Å": {"B#1": "0.000 0.000 0.000", "B#2": "-1.453 -1.452 -1.451", "C#3": "-0.215 -2.214 -2.213", "C#4": "-2.217 -2.215 -0.213", "C#5": "-2.217 -0.214 -2.214", "Si#6": "-1.285 1.009 1.011", "Si#7": "1.012 -1.281 1.012", "Si#8": "1.012 1.012 -1.281"}, "largest_force_left_eV/Å": 0.005}, "electrons_in_r²SCAN": {"net_spin_μB": 0, "least_gap_within_one_spin_at_the_k_point_eV": 1.6, "energies_of_other_net_spins_above_it_unrelaxed_eV": {"2 μB": 1.22}}, "top_of_the_host's_phonon_bands_in_r²SCAN": "965 cm⁻¹, from the force constants of a perfect cell of 216 sites. Those lack the long-range field of the longest longitudinal optical waves, which may lie higher, or in a gap. Without that field a gap among the optical bands can also close, and a mode in it then isn't listed.", "local_modes": [{"r²SCAN_wavenumber_cm⁻¹": 671, "degeneracy": 2, "split_in_this_cell_into_cm⁻¹": [673, 670], "lies": "in the gap between the host's phonon bands, from 644 to 743 cm⁻¹", "motion": "It's mostly a motion of other atoms, with under a tenth of its kinetic energy on B#2 and B#1.", "shares_of_its_kinetic_energy": {"C#5": 0.23, "C#3": 0.22, "C#4": 0.22, "B#2": 0.08}, "isotopes_in_r²SCAN": [{"change": "¹⁰B in place of ¹¹B at B#2 and B#1", "wavenumber_cm⁻¹": 674, "shift_cm⁻¹": 2.5}], "by_method_cm⁻¹": {"r²SCAN": 673, "HSE06": 675, "PBEsol": 661, "RPBE": 667}, "methods'_range_as_%_of_their_mean": 2.1}], "light_atoms_in_r²SCAN": [{"atom": "B#2", "neighbours_Å": {"C#3": 1.642, "C#5": 1.643, "C#4": 1.643}, "principal_axes": [{"axis": "0.82 -0.44 -0.37", "force_constant_eV/Å²": 21.7, "own_wavenumber_cm⁻¹": 733, "quartiles_cm⁻¹": [520, 670, 920]}, {"axis": "0.04 0.68 -0.73", "force_constant_eV/Å²": 21.6, "own_wavenumber_cm⁻¹": 730, "quartiles_cm⁻¹": [520, 670, 900]}, {"axis": "-0.57 -0.58 -0.58", "force_constant_eV/Å²": 14.1, "own_wavenumber_cm⁻¹": 590, "quartiles_cm⁻¹": [520, 570, 610]}]}, {"atom": "B#1", "neighbours_Å": {"Si#7": 1.921, "Si#6": 1.921, "Si#8": 1.921}, "principal_axes": [{"axis": "0.73 -0.69 -0.03", "force_constant_eV/Å²": 26.5, "own_wavenumber_cm⁻¹": 809, "quartiles_cm⁻¹": [800, 900, 910]}, {"axis": "0.38 0.44 -0.81", "force_constant_eV/Å²": 26.4, "own_wavenumber_cm⁻¹": 808, "quartiles_cm⁻¹": [800, 900, 910]}, {"axis": "-0.57 -0.58 -0.58", "force_constant_eV/Å²": 6.8, "own_wavenumber_cm⁻¹": 410, "quartiles_cm⁻¹": [320, 360, 450]}]}], "bonds_by_method_Å": {"mean from B#2 to C#3, C#5 and C#4": {"r²SCAN": 1.642, "HSE06": 1.638, "PBEsol": 1.638, "RPBE": 1.64}, "mean from B#1 to Si#7, Si#6 and Si#8": {"r²SCAN": 1.921, "HSE06": 1.925, "PBEsol": 1.931, "RPBE": 1.928}}, "host_crystal": {"primitive_cell_Å": ["2.1783 -2.1783 0.0000", "-2.1783 0.0000 -2.1783", "2.1783 2.1783 0.0000"], "supercell_matrices": {"90 sites": [[1, 2, 4], [-1, 3, 1], [-4, -3, -2]]}}, "run_times": ["r²SCAN relaxation, force constants and local modes, in VASP, in the small cell (90 atoms): 5,944 s on 16 vCPUs (Intel Xeon).", "HSE06 relaxation and displacements, in VASP, in the small cell (90 atoms): 883 s on 16 vCPUs (AMD EPYC).", "PBEsol relaxation and displacements, in VASP, in the small cell (90 atoms): 194 s on 16 vCPUs (AMD EPYC).", "RPBE relaxation and displacements, in VASP, in the small cell (90 atoms): 209 s on 16 vCPUs (AMD EPYC).", "r²SCAN single point at another spin, in VASP, in the small cell (90 atoms): 93 s on 16 vCPUs (AMD EPYC)."]}